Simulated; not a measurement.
{"title": "Be (adatom) + In (top layer) → Be (top layer) + In (adatom), on InP(110)", "sort": "incorporation of an adatom", "process": "epitaxy on InP from the vapour, or its doping, pretreatment or contamination", "equation": "Be (adatom) + In (top layer) → Be (top layer) + In (adatom)", "surface": "InP(110): unreconstructed, and the face of cleavage rather than the usual one of growth. It is clean.", "series": [{"series": "incorporation of an adatom, as the dopant changes (its sublattice: cation sites; crystal: InP; face: (110); cover: none)", "what_changes": "the dopant", "here": "Be"}, {"series": "incorporation of an adatom, as the crystal changes (dopant: Be; its sublattice: cation sites; face: (110); cover: none)", "what_changes": "the crystal", "here": "InP"}], "method": {"slab": "The slab has 5 atomic layers, and was built at the bulk's r²SCAN+rVV10 lattice constants. Its lowest layer is held, as is the underside's ending of H. The top's reconstruction and cover were chosen, and weren't tested against others. For this record DFT relaxed all but the 24 held atoms of the slab's 73 (BeIn₃₀P₃₀H₁₂), in a periodic cell of 12.49 by 11.77 Å at 90° (1.47 nm²) that is 22.5 Å high. Any DFT that went into making the slab beforehand, as for its lattice constants, was done in our DFT code, another plane-wave PAW code.", "dft": "Plane-wave PAW DFT in VASP 6.6.1, with a cutoff of 500 eV, a 2×2 mesh of k-points shifted from Γ by 0.5 and 0.5 of a step, Gaussian smearing of 0.02 eV and a dipole correction. The PAW datasets are VASP's Be, H_GW, In_d and P_h, whose projectors are applied in real space on slabs. Structures were converged on r²SCAN+rVV10's own forces, to 0.03 eV/Å unless a doubt says otherwise, by our optimiser, in which a learned potential only chooses the next point. Each energy is then a single point from a fresh start, with its total moment held at a whole number. Where a closed shell on a slab had orbitals that polarise easily, or a narrow gap, a start with opposed moments was tried too, and a triplet if that won, if the gap was narrow or, in r²SCAN+rVV10, if one atom had filled and empty levels close together. A molecule with a small gap was tried at other total moments. Other methods began from r²SCAN+rVV10's moments, and on a slab kept an open shell's total. The lowest state is given, and that search can miss a lower one. The values in HSE06-D3(BJ), rev-vdW-DF2 and RPBE are such single points on r²SCAN+rVV10's structures, and not those methods' own minima or saddles. RPBE has no dispersion term, so can put a state that dispersion binds, as it does a large adsorbed molecule, far too high. Short launches in RPBE start each run, seed its spins, and print the charges of r²SCAN+rVV10's orbitals, which they then hold still. Their energies and forces, of which VASP can warn, aren't used.", "search": "Where a state's sites or forms were searched, that was done with the potential PET-MAD (PET-MAD-S 1.6, learned from r²SCAN without spin), with D3(BJ) added. DFT relaxed the lowest few, and its lowest is given, passing over any that were seen to have split or swapped atoms. A lower form may exist."}, "known_errors": ["This sort of energy hasn't been checked against measurements. These checks, and any counts of repeated searches, are from calculations in our DFT code, another code. On our DFT code's structures for 81 cases, VASP's barriers and energies differed from that code's by a mean 0.016 eV in r²SCAN+rVV10 (1.4% of their mean size), by 0.009 eV or less in HSE06-D3(BJ) and RPBE (under 1%), and by 0.031 eV in rev-vdW-DF2 (3%). In the 38 quickest of 64 cases that were repeated whole, r²SCAN+rVV10's values differed by a median 0.013 eV (1%). But three of those searches ended with another path or site, and had values up to fourfold, or 1.5 eV, apart.", "In our DFT code, a finer k-mesh moved barriers and reaction energies by under 0.01 eV on average (under 1%), and by 0.17 eV at most.", "Energies are electronic ones, extrapolated to no smearing, with no zero-point, thermal or entropy terms and no spin–orbit coupling. They hold for this slab and coverage, and the slab's size wasn't varied for this case."], "values": [{"quantity": "incorporation energy", "definition": "The change in energy as an adatom of Be and one In atom of the top layer swap roles, which is negative where that is favoured. Each adatom is in the lowest place that was found near the site, other than those in which it enters the lattice, which can be lower. No path between the two was calculated.", "eV": {"r²SCAN+rVV10": -1.77, "HSE06-D3(BJ)": -1.81, "rev-vdW-DF2": -1.82, "RPBE": -1.85}, "agreement": "The slab's 3 methods with dispersion agree on the sign, and span 0.05 eV, or 3% of r²SCAN+rVV10's value. RPBE, without dispersion, has the same sign as r²SCAN+rVV10."}], "notes": ["HSE06-D3(BJ)'s exact exchange is on VASP's coarser grid (PRECFOCK = Fast). "], "states": {"about": "All of these are r²SCAN+rVV10's, unless a key names another method. An atom's number is its place in the cell, and a bonded neighbour is any atom within about 1.3 times the sum of the covalent radii, which at a saddle can be a mere contact. A slab's gap and edges are those of the whole thin slab at its k-points, surface states and underside included, so they aren't the material's own. Those points omit Γ, so they can overstate even the slab's gap, and serve only to compare states. The dipole is the whole cell's, and is positive where its positive end is on top. Bader's charges are from VASP's smooth valence density, in basins that critic2 found, and in tests lay up to 0.23 e from those of our DFT code (about 6% of Si's, and 10% of H's). ", "each": [{"state": "Be as an adatom", "formula": "BeIn₃₀P₃₀H₁₂", "forms_relaxed_by_dft": 4, "bonded_neighbours_Å": {"Be73": "P11 2.10, In8 2.46", "In8": "Be73 2.46, P5 2.61, P4 2.63, P20 2.64"}, "bader_charges_e": {"Be73": 1.04, "In8": 0.38}, "gap_eV": {"r²SCAN+rVV10": 1.67, "HSE06-D3(BJ)": 2.08}, "band_edges_from_the_vacuum_eV": {"r²SCAN+rVV10": {"highest_filled": -5.25, "lowest_empty": -3.58}, "HSE06-D3(BJ)": {"highest_filled": -5.45, "lowest_empty": -3.37}}, "dipole_e_Å": 0.08, "positions_Å": "P4 2.27 4.36 16.07; P5 6.24 4.20 16.02; In8 4.34 5.98 15.93; P11 6.10 10.01 15.78; P20 4.15 7.20 13.59; Be73 5.19 8.23 16.42"}, {"state": "Be in the top layer, and the In atom that it displaced as an adatom nearby", "formula": "BeIn₃₀P₃₀H₁₂", "forms_relaxed_by_dft": 4, "bonded_neighbours_Å": {"In73": "P5 2.76, P4 2.76, In2 3.06", "Be8": "P20 2.10, P5 2.16, P4 2.16"}, "bader_charges_e": {"In73": 0.52, "Be8": 1.57}, "gap_eV": {"r²SCAN+rVV10": 1.67, "HSE06-D3(BJ)": 2.03}, "band_edges_from_the_vacuum_eV": {"r²SCAN+rVV10": {"highest_filled": -5.26, "lowest_empty": -3.59}, "HSE06-D3(BJ)": {"highest_filled": -5.43, "lowest_empty": -3.4}}, "dipole_e_Å": 0.2, "positions_Å": "In2 4.16 -0.32 15.56; P4 2.43 4.41 15.68; P5 5.90 4.41 15.68; Be8 4.17 5.54 15.04; P20 4.16 7.20 13.76; In73 4.17 2.52 16.69"}]}, "run_times": ["relaxations with the learned potential PET-MAD and D3(BJ), 2 runs (73 atoms): 62 to 147 s each on 8 vCPUs (AMD EPYC, Intel Xeon).", "r²SCAN+rVV10 relaxation in VASP, with the learned potential PET-MAD choosing the steps, 8 runs (73 atoms): 465 to 3,358 s each on 32 vCPUs (AMD EPYC, Intel Xeon).", "r²SCAN+rVV10 single point in VASP, after a rough start in RPBE, 8 runs (73 atoms): 386 to 598 s each on 32 vCPUs (AMD EPYC, Intel Xeon).", "rev-vdW-DF2 single point in VASP, after a rough start in RPBE, 2 runs (73 atoms): 291 to 322 s each on 32 vCPUs (AMD EPYC).", "RPBE single point in VASP, after a rough start in RPBE, 2 runs (73 atoms): 157 to 196 s each on 32 vCPUs (AMD EPYC, Intel Xeon).", "HSE06-D3(BJ) single point in VASP, after a rough start in RPBE, 2 runs (73 atoms): 2,567 to 3,012 s each on 32 vCPUs (AMD EPYC, Intel Xeon)."]}